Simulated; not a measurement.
{"property": "segregation of a dopant, solute or vacancy to a planar fault", "host": "Ru", "host_structure": "hcp", "fault": "top of the slip by 1/3[-1 2 -1 0] on (1 0 -1 0)", "guest": "Cr on a site of Ru", "series": ["Guests on sites of Ru at the top of the slip by 1/3[-1 2 -1 0] on (1 0 -1 0) in hcp Ru"], "definition": "A segregation energy is that of the cell with the guest at a site, less that with it at the reference, 10.2 Å from the fault's middle. A negative one means that the fault binds the guest. The crystal has slipped by 0.40 of the vector, where its energy is highest, so a negative one lowers the barrier to slip.", "method": "r²SCAN, with plane waves and PAW, in a fixed periodic cell of 144 sites, in which the faults lie 21 Å apart and the guest 10.1 Å from its images. The learned potential PET-MAD, which knows no charge, relaxed 15 starts, with the guest or its neighbours pushed off each site. r²SCAN relaxed every atom, from each ideal site, keeping each start's symmetry, with each atomic plane's centre held sideways. The plane waves faded out smoothly about a cutoff of 480 eV, with Gaussian smearing of 0.2 eV, and energies are taken to zero width. It was relaxed on 4×4×1 k-points, and its energy is on 6×6×2. The DFT code's search for lower electronic states ran on each final structure, on the coarser mesh, and included magnetic ones. PBEsol and RPBE repeated the main sites as single points on r²SCAN's structures, at 390 and 390 eV. The structures were scaled by 0.996 for PBEsol and 1.011 for RPBE, which brings the pure host to that functional's own volume. There is no spin–orbit coupling, and no vibration or temperature. Neighbours are listed out to 3.22 Å, or to 1.22 times the nearest one's distance if that is more.", "known_errors": "These segregation energies haven't been checked against measurements. Wider or longer cells, or denser k-meshes, moved the energies of ten substitutional solutes in nonmagnetic elemental metals by 0.005 eV (5%) on average, and at most by 0.02. Larger cells weren't tried in compounds. A search with three times the starts and no symmetry changed one of 13 cases drawn at random, none of them an interstitial, by over 0.01 eV. That was Ni in TiN, by 0.06, which can leave its site in several directions. A metal's expansion is an estimate, corrected by the finer mesh's stress and a guessed stiffness, and can differ by 0.05 Å from its relaxed structure's.", "doubts": ["Some of these results are doubtful; see the notes after them."], "segregation_energy_on_the_site_nearest_the_fault's_middle_eV": {"r2SCAN": -0.11, "PBEsol": 0.105, "RPBE": 0.041}, "agreement": "The methods disagree on the sign. They span 0.215, or 252% of their mean size.", "lowest_site_near_the_fault": {"height_ang": -1.73, "segregation_energy_eV": {"r2SCAN": -0.217, "PBEsol": -0.167, "RPBE": -0.157}}, "sites": [{"height_ang": -0.83, "segregation_energy_eV": {"r2SCAN": -0.11, "PBEsol": 0.105, "RPBE": 0.041}, "r2SCAN": {"without_the_guest": {"neighbours_ang": "1 Ru at 2.570, 4 Ru at 2.678, 2 Ru at 2.704, 2 Ru at 2.724, 2 Ru at 2.911, 2 Ru at 3.152", "bader_charge_e": 0.0}, "neighbours_ang": "1 Ru at 2.535, 2 Ru at 2.672, 2 Ru at 2.687, 1 Ru at 2.698, 1 Ru at 2.722, 1 Ru at 2.731, 1 Ru at 2.744, 2 Ru at 2.916, 2 Ru at 3.143", "move_off_the_site_ang": 0.01, "bader_charge_e": 0.87, "moment_muB": 2.48, "segregation_on_the_coarser_mesh_eV": -0.102}}, {"height_ang": -1.73, "segregation_energy_eV": {"r2SCAN": -0.217, "PBEsol": -0.167, "RPBE": -0.157}, "r2SCAN": {"without_the_guest": {"neighbours_ang": "1 Ru at 2.570, 2 Ru at 2.589, 2 Ru at 2.639, 4 Ru at 2.678, 2 Ru at 2.704", "bader_charge_e": 0.0}, "neighbours_ang": "1 Ru at 2.539, 2 Ru at 2.569, 1 Ru at 2.638, 1 Ru at 2.643, 2 Ru at 2.665, 3 Ru at 2.686, 1 Ru at 2.700", "move_off_the_site_ang": 0.0, "bader_charge_e": 0.84, "moment_muB": 2.04, "segregation_on_the_coarser_mesh_eV": -0.224}}, {"height_ang": -3.2, "segregation_energy_eV": {"r2SCAN": -0.084}, "r2SCAN": {"without_the_guest": {"neighbours_ang": "2 Ru at 2.589, 4 Ru at 2.647, 2 Ru at 2.704, 4 Ru at 2.725", "bader_charge_e": 0.01}, "neighbours_ang": "2 Ru at 2.563, 4 Ru at 2.641, 2 Ru at 2.696, 2 Ru at 2.700, 2 Ru at 2.732", "move_off_the_site_ang": 0.01, "bader_charge_e": 0.86, "moment_muB": 1.87, "segregation_on_the_coarser_mesh_eV": -0.094}}, {"height_ang": -8.68, "segregation_energy_eV": {"r2SCAN": -0.032}, "r2SCAN": {"without_the_guest": {"neighbours_ang": "6 Ru at 2.642, 2 Ru at 2.696, 4 Ru at 2.704", "bader_charge_e": 0.0}, "neighbours_ang": "6 Ru at 2.632, 2 Ru at 2.686, 3 Ru at 2.698, 1 Ru at 2.701", "move_off_the_site_ang": 0.0, "bader_charge_e": 0.86, "moment_muB": 1.87, "segregation_on_the_coarser_mesh_eV": -0.03}}, {"height_ang": 10.25, "role": "the reference", "stands_at_eV": 0.0, "r2SCAN": {"without_the_guest": {"neighbours_ang": "6 Ru at 2.642, 6 Ru at 2.705", "bader_charge_e": 0.0}, "neighbours_ang": "6 Ru at 2.631, 6 Ru at 2.699", "move_off_the_site_ang": 0.0, "bader_charge_e": 0.85, "moment_muB": 1.91}}], "relaxation_volume_at_the_reference_from_the_cell's_pressure_r2SCAN_ang3": -0.9, "clean_fault_r2SCAN": {"energy_mJ_per_m2": 1213, "expansion_along_the_normal_ang": 0.19, "volume_for_each_site_ang3": 13.62}, "perfect_crystal_r2SCAN": {"space_group": "P6_3/mmc (194)", "unstrained_cell_to_which_the_indices_refer": {"a_ang": 2.704, "b_ang": 2.704, "c_ang": 4.263, "alpha": 90.0, "beta": 90.0, "gamma": 120.0}, "bulk_modulus_at_fixed_shape_and_sites_GPa": 338}, "structures_r2SCAN": {"about": "The atoms are those nearest the guest, in Å from it, with z along the fault's normal.", "cell_ang": [[5.409, -8.525, 0.0], [5.409, 8.525, 0.0], [0.27, 0.0, 21.272]], "at_a_height_of_-0.83_ang": ["Cr 0.000 0.000 0.000", "Ru 0.261 0.000 2.522", "Ru 1.335 2.131 -0.904", "Ru 1.335 -2.131 -0.904", "Ru -1.350 2.140 -0.904", "Ru -1.350 -2.140 -0.904", "Ru 2.698 0.000 -0.006", "Ru -2.722 0.000 -0.011", "Ru -1.353 0.000 -2.373", "Ru 1.342 0.000 -2.393", "Ru -1.094 2.147 1.642", "Ru -1.094 -2.147 1.642", "Ru 1.621 2.130 1.648", "Ru 1.621 -2.130 1.648", "Ru -2.431 0.000 2.539", "Ru -0.008 2.125 -3.172", "Ru -0.008 -2.125 -3.172", "Ru 2.971 0.000 2.542", "Ru -0.009 4.262 -0.014", "Ru -0.009 -4.262 -0.014", "Ru 0.263 2.133 4.006", "Ru 0.263 -2.133 4.006", "Ru -3.792 -2.121 1.653", "Ru -3.792 2.121 1.653", "Ru -4.062 -2.134 -0.903", "Ru -4.062 2.134 -0.903", "Ru 2.697 2.131 -3.172", "Ru 2.697 -2.131 -3.172", "Ru -2.710 -2.130 -3.172", "Ru -2.710 2.130 -3.172"], "at_the_reference": ["Cr 0.000 0.000 0.000", "Ru -1.345 -2.123 0.773", "Ru -1.345 2.123 0.773", "Ru 1.345 -2.123 0.774", "Ru 1.345 2.123 0.774", "Ru 0.000 -2.126 -1.553", "Ru 0.000 2.126 -1.553", "Ru -1.353 0.000 -2.334", "Ru 1.354 0.000 -2.334", "Ru 1.346 0.000 2.340", "Ru -1.346 0.000 2.340", "Ru 2.701 0.000 -0.003", "Ru -2.701 0.000 -0.003", "Ru 0.000 -2.128 3.121", "Ru 0.000 2.128 3.121", "Ru 2.704 -2.131 -1.560", "Ru 2.704 2.131 -1.560", "Ru -2.704 -2.131 -1.560", "Ru -2.704 2.131 -1.560", "Ru 0.000 4.251 0.003", "Ru 0.000 -4.251 0.003", "Ru -1.351 -2.131 -3.896", "Ru -1.351 2.131 -3.896", "Ru 1.351 -2.131 -3.896", "Ru 1.351 2.131 -3.896", "Ru 2.704 -2.131 3.124", "Ru 2.704 2.131 3.124", "Ru 4.056 -2.133 0.778", "Ru 4.056 2.133 0.778", "Ru -2.704 -2.130 3.124"]}, "notes_on_the_results": {"doubts": ["The two farthest sites differ by 0.032 eV, or 15% of the largest energy near the fault, so the reference is that uncertain.", "In PBEsol the largest moments at the main sites are 0, 0 and 0 μB, unlike r²SCAN's, so its energies are of another magnetic state.", "In RPBE the largest moments at the main sites are 0, 1.68 and 0.05 μB, unlike r²SCAN's, so its energies are of another magnetic state."]}, "run_times": ["r²SCAN relaxation of the perfect crystal, in the DFT code (2 atoms): 19 s on 8 vCPUs (AMD EPYC).", "r²SCAN single points of the perfect crystal, in the DFT code (18 atoms): 277 s on 8 vCPUs (AMD EPYC).", "r²SCAN relaxations and single points along a slip, in the DFT code (18 atoms): 1,127 s on 16 vCPUs (AMD EPYC).", "a search of a guest's sites and forms on the learned potential PET-MAD (144 atoms): 49 s on 16 vCPUs (Intel Xeon).", "r²SCAN runs of the wide cell without a guest, in the DFT code, 2 runs (144 atoms): 209 to 1,258 s each on 16 vCPUs (AMD EPYC, Intel Xeon).", "r²SCAN relaxation and single point of a guest at one site, in the DFT code, 5 runs (144 atoms): 2,459 to 3,033 s each on 32 vCPUs (AMD EPYC, Intel Xeon).", "PBEsol search for the perfect crystal's volume, in the DFT code (2 atoms): 7 s on 8 vCPUs (AMD EPYC).", "PBEsol single points on r²SCAN's structures, in the DFT code, 3 runs (144 atoms): 869 to 1,352 s each on 32 vCPUs (AMD EPYC, Intel Xeon).", "RPBE search for the perfect crystal's volume, in the DFT code (2 atoms): 9 s on 8 vCPUs (AMD EPYC).", "RPBE single points on r²SCAN's structures, in the DFT code, 2 runs (144 atoms): 832 to 1,068 s each on 32 vCPUs (AMD EPYC, Intel Xeon).", "RPBE single points on r²SCAN's structures, in the DFT code (144 atoms): 2,031 s on 16 vCPUs (AMD EPYC)."]}